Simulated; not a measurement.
{"formula": "RbY(NH2)4", "space_group": "C2/c", "property": "effective masses", "method": {"name": "r²SCAN without spin–orbit coupling or phonons, as the bare bands' conductivity masses, averaged over each edge's carriers at 300 K", "program": "The DFT code and BoltzTraP2 26.3.1", "known_error": "We have no test on bands as narrow as its holes', whose masses depend strongly on the functional, and whose real carriers often hop as small polarons, while in our tests the electrons' masses of 12 semiconductors were 8% off HSE06's."}, "notes": ["A carrier's mass is the harmonic mean over directions.", "The distance to the next band is the least at one k-point, among the states within 0.1 eV of the edge.", "Coordinates of k are in the reciprocal axes of the conventional cell.", "The remaining notes are on the crystal's structure and ground state.", "The gap in r²SCAN is typically 20 to 30% too narrow, by our tests."], "values": {"electron_mass_mₑ": 0.49, "electron_masses_by_direction_mₑ": {"along b": 0.47, "at 2° from a": 0.49, "at 2° from the normal to the ab plane": 0.52}, "electron_density_of_states_mass_mₑ": 0.48, "effective_density_of_conduction_states_at_300_K_per_cm3": 8.4e+18, "conduction_bottom_at": "Γ", "distance_to_the_next_conduction_band_eV": 1.4, "hole_mass_mₑ": 6.3, "hole_masses_by_direction_mₑ": {"at 13° from the normal to the ab plane": 3.8, "at 13° from a": 8.2, "along b": 11}, "hole_density_of_states_mass_mₑ": 13, "effective_density_of_valence_states_at_300_K_per_cm3": 1.2e+21, "valence_top_at": "near k = (0.36, 0, −0.16)", "distance_to_the_next_valence_band_eV": 0.0}, "structure": {"cell": {"a": 7.267, "b": 17.174, "c": 5.855, "beta": 116.71}, "sites": [["Rb", "4e", 0, 0.1928, 0.25], ["Y", "4e", 0, 0.4345, 0.25], ["N", "8f", 0.207, 0.3395, 0.1873], ["N", "8f", 0.2044, 0.4569, 0.697], ["H", "8f", 0.1507, 0.0206, 0.2328], ["H", "8f", 0.15, 0.1438, 0.7852], ["H", "8f", 0.1511, 0.3104, 0.0175], ["H", "8f", 0.2068, 0.4209, 0.8372]], "relaxed_in": "r²SCAN", "starting_structure": "a guess, made by putting other elements into another crystal's structure, and relaxing or resizing it with learned potentials"}, "ground_state": {"method": "r²SCAN", "program": "dft", "energy_above_hull_meV_per_atom": 0, "magnetic_order": "none"}, "notes_on_the_results": {"notes": ["The valence band comes within 0.02 eV of its top at a point near k = (0.25, 0, 0.15) too."]}, "run_times": {"this_property": ["r²SCAN single point with band energies, 6 runs (28 atoms, 32 k-points): from 5 s (bands at 82 k-points) to 14 s (bands at 285 k-points) on 16 vCPUs (AMD EPYC), summing to 59 s.", "r²SCAN single point with band energies (28 atoms, 32 k-points, bands at 1 k-point): 15 s on 4 vCPUs (Intel Xeon).", "BoltzTraP2, band interpolation and Boltzmann transport (28 atoms, 6 bands, 646 irreducible k-points): 24 s on 4 vCPUs (Intel Xeon).", "Together these used 18 vCPU-minutes."]}}